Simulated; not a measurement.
{"series": "Thermal ALD from Ru(acac)2(CO)2 and O3 and then H2", "what_changes": "the film or its face", "about": "These values are gathered from the members' own records, and the series may have further members that aren't given here. A pair of members is compared in the methods that have both. The methods disagree on it if two put it in opposite orders, each by more than any stated margin, and it's otherwise too close to tell if one is within that margin. Signs are counted likewise. A percentage is null where the mean size is within the margin. Agreement between methods doesn't show that they're right.", "quantities": [{"quantity": "the lowest temperature at which the film grows, limited or not, in K", "methods_and_checks": ["Our own mean-field simulations of thermal ALD on one face of the film, every 25 °C from 50 to 650 °C, with rate constants from plane-wave DFT: rev-vdW-DF2's structures and vibrations, and each functional's single points. Doses are 10 Pa of the precursor for 2 s and 100 Pa of each co-reactant for 10 s. optB88-vdW is close kin to rev-vdW-DF2, and RPBE has no dispersion, which can give a molecule a false barrier to landing. The model has only the film's own surface and buries free carbon only where a quantity says so, so it can miss the decomposition that ends a real window. It assumes that by-products never return, so that an uphill cycle can run, that a dose of Si or B limits itself, and that just one layer of a compound film can react in a cycle, and mixes freely. It also assumes that H and a co-reactant's own species don't crowd the precursor's, though in DFT's layers they do. Many windows rest on that, so a note gives rev-vdW-DF2's value with shared crowding where it differs. Each cycle has its own list of steps, whose choice can change a carbon-bearing precursor's growth hundreds of times, and decide whether there is any. A full layer can jam, since a step's products need their whole size in it, which can give a false lack of growth. Growth can be very sensitive to those sizes: making one residue 7% smaller cut one cycle's a hundredfold, and giving fragments that differ only in H their own sizes, in place of one, moved some onsets by over 200 K, in several functionals alike. Growth counts as the film's where it's near its composition, the precursor doesn't go on depositing with its residues, and no one foreign solid stays favoured, with over one atom a nm² of its foreign elements on the face, through all the doses (in unlimited growth, the precursor's) of the last cycle, or of most of the last ones where they swing. One usually is after some dose, so a real film may be impure. Growth doesn't count as self-limited where a longer dose of the precursor, or of a co-reactant with Al or Zn, was found to raise the deposit steeply, to several layers. All four functionals put every checked deposition from a halide, a carbonyl or RuO4 too far uphill, by about half of its enthalpy's mean size, so a lack of growth, or etching, may be false even where they agree. This model missed our pass mark against published processes (70% of each outcome right, and temperatures within 50 K, better than guessing their median and 75% in order). So did an earlier version, whose cases guided its changes. It ran at its own doses, on flat faces, and is fitted to no case, but wasn't built blind to any. Growth counted, self-limited or not, at any temperature that the paper tried, unless one foreign solid stayed favoured. The figures are rev-vdW-DF2's. Its new cases are too few for a pass. Of 6 processes that grew the metal, it grew it in 3, but all of those are just old cases with one more dose. In 6 that grew an oxide or a nitride, it grew no metal, but nothing else either. For 7 precursors, its temperatures of decomposition were a mean 219 K from the published ones (42% of the absolute temperature; +162 K with its sign), or 120 K (23%; +40 K) if their carbon can become graphite, against 85 K for guessing their median. Many of the published ones are only upper bounds, and one is disputed. On the old cases, which are no test of the changes, it grew the metal in 19 of the 24 that did (RPBE in 4, and rev-vdW-DF2 in 2 if every adsorbate crowds every other), and wrongly in 3 of the 11 that didn't. It was off by 78 K (16%; +58 K) in 18 lowest reported temperatures of growth, against 47 K for guessing, and by 267 K (50%; +255 K) in 8 of decomposition, or 126 K (24%; +37 K) with graphite, against 86 K. Temperatures outside 50 to 650 °C count as those ends, and without graphite 9 of the 15 precursors didn't decompose below 650 °C. Most of the processes that grew the metal burn the ligands of Ru, Rh or Ir, and none confirms the model's growth from a chloride, or of a silicide or an aluminide. The model also missed our pass mark on published processes for Co, Cu, Ni, Pt, W and four nitrides, with no silicide or aluminide among them. They were listed beforehand, but the model was then changed after runs on closely related cycles, and a few weren't calculated. In rev-vdW-DF2 it grew the metal in 13 of 15 that did (7 if every adsorbate crowds every other, and 4 in RPBE), though two of those were only a Cu precursor's own decomposition. The count stayed at 13 until more of nitrogen's steps were added, which made it 14, but that came after these results had been seen, so the gain is no test. It grew the metal in just 2 of 12 more that had been set aside as poorer tests. It grew a conducting nitride in 2 of 10 that did, and only from 450 °C. Of 28 that gave an oxide, another nitride or nothing, it wrongly grew the conductor in 11 (4 with that crowding), and nothing in 14. With O₂ or O₃ as the only co-reactant, all 12 processes of Co, Cu, Ni and W really gave oxides, but it gave the metal in 7. It was off by a mean 122 K (23% of the absolute temperature; +89 K with its sign) in 11 lowest reported temperatures of growth, most of all on the nitrides, against 79 K for guessing their median. In 11 temperatures of decomposition, many only bounds and none on Cu or Ni, it was off by 264 K (51%; +264 K), or 135 K (26%; +84 K) with graphite, against 66 K. Those figures count as 650 °C the 2 that didn't grow below that, and the 7 that didn't decompose (1 with graphite)."], "members": [{"member": "Ru(0001)", "note": "None up to 923 K in RPBE. With shared crowding, 573 K. The cycles already deposit from 398 K in r²SCAN+rVV10 (solid RuO2), and only the favouring of that solid keeps this from counting. How much of it would form wasn't calculated. At 250 °C rev-vdW-DF2 favours solid C after Ru(acac)2(CO)2, by 0.87 eV an atom; and RuO2 after O3, by 0.84 eV an atom. The model keeps such atoms on top, for another dose to remove, so a real film may be less pure, or that solid. The precursor's carbon has no sink in the model's main runs, so any that stays shuts the face, and limits the growth by assumption. A lack of deposition by the precursor alone, or a window's upper end, is therefore no sign that it's stable. In the other limit, if its carbon can also become graphite with no barrier, which may be too easy, the precursor alone first goes on depositing at 175 °C in rev-vdW-DF2. Only bare C atoms and chains become graphite, so any other fragments can jam the face, and delay that by over 100 K. Up to 400 °C the film is etched as RuO4 in only some functionals (350 to 400 °C in RPBE), so that may be their error.", "rev-vdW-DF2": 373.0, "r²SCAN+rVV10": 423.0, "optB88-vdW": 423.0}, {"member": "Ru(10-11)", "note": "None up to 923 K in RPBE. Perhaps lower in rev-vdW-DF2 and optB88-vdW. With shared crowding, 648 K. At 225 °C rev-vdW-DF2 favours solid C after Ru(acac)2(CO)2, by 0.67 eV an atom; and RuO2 after O3, by 0.77 eV an atom. The model keeps such atoms on top, for another dose to remove, so a real film may be less pure, or that solid. As the precursor lands, a ligand already lets go of much of its hold on the metal, so its binding includes that, and its first barriers aren't those of the whole molecule. Whether a search finds such a form is partly chance, and can make similar precursors' binding differ by over 2 eV. The precursor's carbon has no sink in the model's main runs, so any that stays shuts the face, and limits the growth by assumption. A lack of deposition by the precursor alone, or a window's upper end, is therefore no sign that it's stable. In the other limit, if its carbon can also become graphite with no barrier, which may be too easy, the precursor alone first goes on depositing at 150 °C in rev-vdW-DF2. Only bare C atoms and chains become graphite, so any other fragments can jam the face, and delay that by over 100 K. RuO3 leaves as fast as its vapour pressure in the model allows at 650 °C in r²SCAN+rVV10. That rate is an upper bound, and the pressure can be several powers of ten off, so any etching, onset or end of growth there is unsure. Up to 400 °C the film is etched as RuO4 in only some functionals (325 to 400 °C in RPBE), so that may be their error. Near or below the simulated amounts of O*, DFT's layers rebuild the face or react, so their saturation is unsure, and a real face may go on reacting.", "rev-vdW-DF2": 323.0, "r²SCAN+rVV10": 348.0, "optB88-vdW": 323.0}, {"member": "Ru(10-15)", "note": "With shared crowding, 523 K. At 300 °C rev-vdW-DF2 favours solid C after Ru(acac)2(CO)2, by 0.53 eV an atom; and RuO2 after O3, by 0.68 eV an atom. The model keeps such atoms on top, for another dose to remove, so a real film may be less pure, or that solid. In the model all sites are alike, and each fragment and top has the best place that was found, so on this face every site can act as the step's edge, and the terraces have no paths of their own. The precursor's carbon has no sink in the model's main runs, so any that stays shuts the face, and limits the growth by assumption. A lack of deposition by the precursor alone, or a window's upper end, is therefore no sign that it's stable. In the other limit, if its carbon can also become graphite with no barrier, which may be too easy, the precursor alone first goes on depositing at 250 °C in rev-vdW-DF2. Only bare C atoms and chains become graphite, so any other fragments can jam the face, and delay that by over 100 K. RuO2 or RuO3 leaves as fast as its vapour pressure in the model allows at 550 to 650 °C in rev-vdW-DF2; 600 to 650 °C in r²SCAN+rVV10; 525 to 650 °C in optB88-vdW; 400 to 600 °C in RPBE. That rate is an upper bound, and the pressure can be several powers of ten off, so any etching, onset or end of growth there is unsure. Up to 400 °C the film is etched as RuO4 in only some functionals (225 to 400 °C in RPBE), so that may be their error.", "rev-vdW-DF2": 448.0, "r²SCAN+rVV10": 448.0, "optB88-vdW": 448.0, "RPBE": 448.0}], "agreement": {"margin": 25.0, "all methods but RPBE": {"on_each_member's_sign": {"agree": 3, "disagree": 0}, "on_each_pair's_order": {"agree": 2, "disagree": 0, "too_close_to_tell": 1}}, "all methods": {"on_each_member's_sign": {"agree": 3, "disagree": 0}, "on_each_pair's_order": {"agree": 2, "disagree": 0, "too_close_to_tell": 1}}, "r²SCAN+rVV10 against rev-vdW-DF2": {"on_each_member's_sign": {"agree": 3, "disagree": 0}, "on_each_pair's_order": {"agree": 2, "disagree": 0, "too_close_to_tell": 1}, "mean_difference": 25.0, "mean_absolute_difference_as_percent_of_the_mean_size": 6.6, "mean_absolute_difference_in_changes_between_members_as_percent_of_their_mean_size": 40.0}, "optB88-vdW against rev-vdW-DF2": {"on_each_member's_sign": {"agree": 3, "disagree": 0}, "on_each_pair's_order": {"agree": 2, "disagree": 0, "too_close_to_tell": 1}, "mean_difference": 16.7, "mean_absolute_difference_as_percent_of_the_mean_size": 4.4, "mean_absolute_difference_in_changes_between_members_as_percent_of_their_mean_size": 40.0}}}, {"quantity": "the lowest temperature at which one dose of the precursor by itself leaves a C atom a nm² in broken ligands, in K", "methods_and_checks": ["Our own mean-field simulations of thermal ALD on one face of the film, every 25 °C from 50 to 650 °C, with rate constants from plane-wave DFT: rev-vdW-DF2's structures and vibrations, and each functional's single points. Doses are 10 Pa of the precursor for 2 s and 100 Pa of each co-reactant for 10 s. optB88-vdW is close kin to rev-vdW-DF2, and RPBE has no dispersion, which can give a molecule a false barrier to landing. The model has only the film's own surface and buries free carbon only where a quantity says so, so it can miss the decomposition that ends a real window. It assumes that by-products never return, so that an uphill cycle can run, that a dose of Si or B limits itself, and that just one layer of a compound film can react in a cycle, and mixes freely. It also assumes that H and a co-reactant's own species don't crowd the precursor's, though in DFT's layers they do. Many windows rest on that, so a note gives rev-vdW-DF2's value with shared crowding where it differs. Each cycle has its own list of steps, whose choice can change a carbon-bearing precursor's growth hundreds of times, and decide whether there is any. A full layer can jam, since a step's products need their whole size in it, which can give a false lack of growth. Growth can be very sensitive to those sizes: making one residue 7% smaller cut one cycle's a hundredfold, and giving fragments that differ only in H their own sizes, in place of one, moved some onsets by over 200 K, in several functionals alike. Growth counts as the film's where it's near its composition, the precursor doesn't go on depositing with its residues, and no one foreign solid stays favoured, with over one atom a nm² of its foreign elements on the face, through all the doses (in unlimited growth, the precursor's) of the last cycle, or of most of the last ones where they swing. One usually is after some dose, so a real film may be impure. Growth doesn't count as self-limited where a longer dose of the precursor, or of a co-reactant with Al or Zn, was found to raise the deposit steeply, to several layers. All four functionals put every checked deposition from a halide, a carbonyl or RuO4 too far uphill, by about half of its enthalpy's mean size, so a lack of growth, or etching, may be false even where they agree. This model missed our pass mark against published processes (70% of each outcome right, and temperatures within 50 K, better than guessing their median and 75% in order). So did an earlier version, whose cases guided its changes. It ran at its own doses, on flat faces, and is fitted to no case, but wasn't built blind to any. Growth counted, self-limited or not, at any temperature that the paper tried, unless one foreign solid stayed favoured. The figures are rev-vdW-DF2's. Its new cases are too few for a pass. Of 6 processes that grew the metal, it grew it in 3, but all of those are just old cases with one more dose. In 6 that grew an oxide or a nitride, it grew no metal, but nothing else either. For 7 precursors, its temperatures of decomposition were a mean 219 K from the published ones (42% of the absolute temperature; +162 K with its sign), or 120 K (23%; +40 K) if their carbon can become graphite, against 85 K for guessing their median. Many of the published ones are only upper bounds, and one is disputed. On the old cases, which are no test of the changes, it grew the metal in 19 of the 24 that did (RPBE in 4, and rev-vdW-DF2 in 2 if every adsorbate crowds every other), and wrongly in 3 of the 11 that didn't. It was off by 78 K (16%; +58 K) in 18 lowest reported temperatures of growth, against 47 K for guessing, and by 267 K (50%; +255 K) in 8 of decomposition, or 126 K (24%; +37 K) with graphite, against 86 K. Temperatures outside 50 to 650 °C count as those ends, and without graphite 9 of the 15 precursors didn't decompose below 650 °C. Most of the processes that grew the metal burn the ligands of Ru, Rh or Ir, and none confirms the model's growth from a chloride, or of a silicide or an aluminide. The model also missed our pass mark on published processes for Co, Cu, Ni, Pt, W and four nitrides, with no silicide or aluminide among them. They were listed beforehand, but the model was then changed after runs on closely related cycles, and a few weren't calculated. In rev-vdW-DF2 it grew the metal in 13 of 15 that did (7 if every adsorbate crowds every other, and 4 in RPBE), though two of those were only a Cu precursor's own decomposition. The count stayed at 13 until more of nitrogen's steps were added, which made it 14, but that came after these results had been seen, so the gain is no test. It grew the metal in just 2 of 12 more that had been set aside as poorer tests. It grew a conducting nitride in 2 of 10 that did, and only from 450 °C. Of 28 that gave an oxide, another nitride or nothing, it wrongly grew the conductor in 11 (4 with that crowding), and nothing in 14. With O₂ or O₃ as the only co-reactant, all 12 processes of Co, Cu, Ni and W really gave oxides, but it gave the metal in 7. It was off by a mean 122 K (23% of the absolute temperature; +89 K with its sign) in 11 lowest reported temperatures of growth, most of all on the nitrides, against 79 K for guessing their median. In 11 temperatures of decomposition, many only bounds and none on Cu or Ni, it was off by 264 K (51%; +264 K), or 135 K (26%; +84 K) with graphite, against 66 K. Those figures count as 650 °C the 2 that didn't grow below that, and the 7 that didn't decompose (1 with graphite)."], "members": [{"member": "Ru(0001)", "note": "None up to 923 K in RPBE. Perhaps lower in rev-vdW-DF2, r²SCAN+rVV10 and optB88-vdW. The precursor's carbon has no sink in the model's main runs, so any that stays shuts the face, and limits the growth by assumption. A lack of deposition by the precursor alone, or a window's upper end, is therefore no sign that it's stable. In the other limit, if its carbon can also become graphite with no barrier, which may be too easy, the precursor alone first goes on depositing at 175 °C in rev-vdW-DF2. Only bare C atoms and chains become graphite, so any other fragments can jam the face, and delay that by over 100 K.", "rev-vdW-DF2": 323.0, "r²SCAN+rVV10": 323.0, "optB88-vdW": 323.0}, {"member": "Ru(10-11)", "note": "Perhaps lower in rev-vdW-DF2, r²SCAN+rVV10, optB88-vdW and RPBE. As the precursor lands, a ligand already lets go of much of its hold on the metal, so its binding includes that, and its first barriers aren't those of the whole molecule. Whether a search finds such a form is partly chance, and can make similar precursors' binding differ by over 2 eV. The precursor's carbon has no sink in the model's main runs, so any that stays shuts the face, and limits the growth by assumption. A lack of deposition by the precursor alone, or a window's upper end, is therefore no sign that it's stable. In the other limit, if its carbon can also become graphite with no barrier, which may be too easy, the precursor alone first goes on depositing at 150 °C in rev-vdW-DF2. Only bare C atoms and chains become graphite, so any other fragments can jam the face, and delay that by over 100 K. Near or below the simulated amounts of O*, DFT's layers rebuild the face or react, so their saturation is unsure, and a real face may go on reacting.", "rev-vdW-DF2": 323.0, "r²SCAN+rVV10": 323.0, "optB88-vdW": 323.0, "RPBE": 323.0}, {"member": "Ru(10-15)", "note": "Perhaps lower in rev-vdW-DF2, r²SCAN+rVV10, optB88-vdW and RPBE. In the model all sites are alike, and each fragment and top has the best place that was found, so on this face every site can act as the step's edge, and the terraces have no paths of their own. The precursor's carbon has no sink in the model's main runs, so any that stays shuts the face, and limits the growth by assumption. A lack of deposition by the precursor alone, or a window's upper end, is therefore no sign that it's stable. In the other limit, if its carbon can also become graphite with no barrier, which may be too easy, the precursor alone first goes on depositing at 250 °C in rev-vdW-DF2. Only bare C atoms and chains become graphite, so any other fragments can jam the face, and delay that by over 100 K.", "rev-vdW-DF2": 323.0, "r²SCAN+rVV10": 323.0, "optB88-vdW": 323.0, "RPBE": 323.0}], "agreement": {"margin": 25.0, "all methods but RPBE": {"on_each_member's_sign": {"agree": 3, "disagree": 0}, "on_each_pair's_order": {"agree": 0, "disagree": 0, "too_close_to_tell": 3}}, "all methods": {"on_each_member's_sign": {"agree": 3, "disagree": 0}, "on_each_pair's_order": {"agree": 0, "disagree": 0, "too_close_to_tell": 3}}, "r²SCAN+rVV10 against rev-vdW-DF2": {"on_each_member's_sign": {"agree": 3, "disagree": 0}, "on_each_pair's_order": {"agree": 0, "disagree": 0, "too_close_to_tell": 3}, "mean_difference": 0.0, "mean_absolute_difference_as_percent_of_the_mean_size": 0.0, "mean_absolute_difference_in_changes_between_members_as_percent_of_their_mean_size": null}, "optB88-vdW against rev-vdW-DF2": {"on_each_member's_sign": {"agree": 3, "disagree": 0}, "on_each_pair's_order": {"agree": 0, "disagree": 0, "too_close_to_tell": 3}, "mean_difference": 0.0, "mean_absolute_difference_as_percent_of_the_mean_size": 0.0, "mean_absolute_difference_in_changes_between_members_as_percent_of_their_mean_size": null}, "RPBE against rev-vdW-DF2": {"on_each_member's_sign": {"agree": 2, "disagree": 0}, "on_each_pair's_order": {"agree": 0, "disagree": 0, "too_close_to_tell": 1}, "mean_difference": 0.0, "mean_absolute_difference_as_percent_of_the_mean_size": 0.0, "mean_absolute_difference_in_changes_between_members_as_percent_of_their_mean_size": null}}}, {"quantity": "the lowest temperature at which the precursor by itself goes on depositing if its carbon can also become graphite with no barrier, in K", "methods_and_checks": ["Our own mean-field simulations of thermal ALD on one face of the film, every 25 °C from 50 to 650 °C, with rate constants from plane-wave DFT: rev-vdW-DF2's structures and vibrations, and each functional's single points. Doses are 10 Pa of the precursor for 2 s and 100 Pa of each co-reactant for 10 s. optB88-vdW is close kin to rev-vdW-DF2, and RPBE has no dispersion, which can give a molecule a false barrier to landing. The model has only the film's own surface and buries free carbon only where a quantity says so, so it can miss the decomposition that ends a real window. It assumes that by-products never return, so that an uphill cycle can run, that a dose of Si or B limits itself, and that just one layer of a compound film can react in a cycle, and mixes freely. It also assumes that H and a co-reactant's own species don't crowd the precursor's, though in DFT's layers they do. Many windows rest on that, so a note gives rev-vdW-DF2's value with shared crowding where it differs. Each cycle has its own list of steps, whose choice can change a carbon-bearing precursor's growth hundreds of times, and decide whether there is any. A full layer can jam, since a step's products need their whole size in it, which can give a false lack of growth. Growth can be very sensitive to those sizes: making one residue 7% smaller cut one cycle's a hundredfold, and giving fragments that differ only in H their own sizes, in place of one, moved some onsets by over 200 K, in several functionals alike. Growth counts as the film's where it's near its composition, the precursor doesn't go on depositing with its residues, and no one foreign solid stays favoured, with over one atom a nm² of its foreign elements on the face, through all the doses (in unlimited growth, the precursor's) of the last cycle, or of most of the last ones where they swing. One usually is after some dose, so a real film may be impure. Growth doesn't count as self-limited where a longer dose of the precursor, or of a co-reactant with Al or Zn, was found to raise the deposit steeply, to several layers. All four functionals put every checked deposition from a halide, a carbonyl or RuO4 too far uphill, by about half of its enthalpy's mean size, so a lack of growth, or etching, may be false even where they agree. This model missed our pass mark against published processes (70% of each outcome right, and temperatures within 50 K, better than guessing their median and 75% in order). So did an earlier version, whose cases guided its changes. It ran at its own doses, on flat faces, and is fitted to no case, but wasn't built blind to any. Growth counted, self-limited or not, at any temperature that the paper tried, unless one foreign solid stayed favoured. The figures are rev-vdW-DF2's. Its new cases are too few for a pass. Of 6 processes that grew the metal, it grew it in 3, but all of those are just old cases with one more dose. In 6 that grew an oxide or a nitride, it grew no metal, but nothing else either. For 7 precursors, its temperatures of decomposition were a mean 219 K from the published ones (42% of the absolute temperature; +162 K with its sign), or 120 K (23%; +40 K) if their carbon can become graphite, against 85 K for guessing their median. Many of the published ones are only upper bounds, and one is disputed. On the old cases, which are no test of the changes, it grew the metal in 19 of the 24 that did (RPBE in 4, and rev-vdW-DF2 in 2 if every adsorbate crowds every other), and wrongly in 3 of the 11 that didn't. It was off by 78 K (16%; +58 K) in 18 lowest reported temperatures of growth, against 47 K for guessing, and by 267 K (50%; +255 K) in 8 of decomposition, or 126 K (24%; +37 K) with graphite, against 86 K. Temperatures outside 50 to 650 °C count as those ends, and without graphite 9 of the 15 precursors didn't decompose below 650 °C. Most of the processes that grew the metal burn the ligands of Ru, Rh or Ir, and none confirms the model's growth from a chloride, or of a silicide or an aluminide. The model also missed our pass mark on published processes for Co, Cu, Ni, Pt, W and four nitrides, with no silicide or aluminide among them. They were listed beforehand, but the model was then changed after runs on closely related cycles, and a few weren't calculated. In rev-vdW-DF2 it grew the metal in 13 of 15 that did (7 if every adsorbate crowds every other, and 4 in RPBE), though two of those were only a Cu precursor's own decomposition. The count stayed at 13 until more of nitrogen's steps were added, which made it 14, but that came after these results had been seen, so the gain is no test. It grew the metal in just 2 of 12 more that had been set aside as poorer tests. It grew a conducting nitride in 2 of 10 that did, and only from 450 °C. Of 28 that gave an oxide, another nitride or nothing, it wrongly grew the conductor in 11 (4 with that crowding), and nothing in 14. With O₂ or O₃ as the only co-reactant, all 12 processes of Co, Cu, Ni and W really gave oxides, but it gave the metal in 7. It was off by a mean 122 K (23% of the absolute temperature; +89 K with its sign) in 11 lowest reported temperatures of growth, most of all on the nitrides, against 79 K for guessing their median. In 11 temperatures of decomposition, many only bounds and none on Cu or Ni, it was off by 264 K (51%; +264 K), or 135 K (26%; +84 K) with graphite, against 66 K. Those figures count as 650 °C the 2 that didn't grow below that, and the 7 that didn't decompose (1 with graphite)."], "members": [{"member": "Ru(0001)", "note": "No temperature can be given in RPBE. The precursor's carbon has no sink in the model's main runs, so any that stays shuts the face, and limits the growth by assumption. A lack of deposition by the precursor alone, or a window's upper end, is therefore no sign that it's stable. In the other limit, if its carbon can also become graphite with no barrier, which may be too easy, the precursor alone first goes on depositing at 175 °C in rev-vdW-DF2. Only bare C atoms and chains become graphite, so any other fragments can jam the face, and delay that by over 100 K.", "rev-vdW-DF2": 448.0, "r²SCAN+rVV10": 473.0, "optB88-vdW": 423.0}, {"member": "Ru(10-11)", "note": "No temperature can be given in RPBE. With shared crowding, 398 K. As the precursor lands, a ligand already lets go of much of its hold on the metal, so its binding includes that, and its first barriers aren't those of the whole molecule. Whether a search finds such a form is partly chance, and can make similar precursors' binding differ by over 2 eV. The precursor's carbon has no sink in the model's main runs, so any that stays shuts the face, and limits the growth by assumption. A lack of deposition by the precursor alone, or a window's upper end, is therefore no sign that it's stable. In the other limit, if its carbon can also become graphite with no barrier, which may be too easy, the precursor alone first goes on depositing at 150 °C in rev-vdW-DF2. Only bare C atoms and chains become graphite, so any other fragments can jam the face, and delay that by over 100 K. Near or below the simulated amounts of O*, DFT's layers rebuild the face or react, so their saturation is unsure, and a real face may go on reacting.", "rev-vdW-DF2": 423.0, "r²SCAN+rVV10": 448.0, "optB88-vdW": 423.0}, {"member": "Ru(10-15)", "note": "No temperature can be given in RPBE. With shared crowding, 548 K. In the model all sites are alike, and each fragment and top has the best place that was found, so on this face every site can act as the step's edge, and the terraces have no paths of their own. The precursor's carbon has no sink in the model's main runs, so any that stays shuts the face, and limits the growth by assumption. A lack of deposition by the precursor alone, or a window's upper end, is therefore no sign that it's stable. In the other limit, if its carbon can also become graphite with no barrier, which may be too easy, the precursor alone first goes on depositing at 250 °C in rev-vdW-DF2. Only bare C atoms and chains become graphite, so any other fragments can jam the face, and delay that by over 100 K.", "rev-vdW-DF2": 523.0, "r²SCAN+rVV10": 548.0, "optB88-vdW": 523.0}], "agreement": {"margin": 25.0, "all methods": {"on_each_member's_sign": {"agree": 3, "disagree": 0}, "on_each_pair's_order": {"agree": 2, "disagree": 0, "too_close_to_tell": 1}}, "r²SCAN+rVV10 against rev-vdW-DF2": {"on_each_member's_sign": {"agree": 3, "disagree": 0}, "on_each_pair's_order": {"agree": 2, "disagree": 0, "too_close_to_tell": 1}, "mean_difference": 25.0, "mean_absolute_difference_as_percent_of_the_mean_size": 5.4, "mean_absolute_difference_in_changes_between_members_as_percent_of_their_mean_size": 0.0}, "optB88-vdW against rev-vdW-DF2": {"on_each_member's_sign": {"agree": 3, "disagree": 0}, "on_each_pair's_order": {"agree": 2, "disagree": 0, "too_close_to_tell": 1}, "mean_difference": -8.33, "mean_absolute_difference_as_percent_of_the_mean_size": 1.8, "mean_absolute_difference_in_changes_between_members_as_percent_of_their_mean_size": 25.0}}}, {"quantity": "the width of the film's window of self-limited growth up to 400 °C, in K (25 for each temperature in it)", "methods_and_checks": ["Our own mean-field simulations of thermal ALD on one face of the film, every 25 °C from 50 to 650 °C, with rate constants from plane-wave DFT: rev-vdW-DF2's structures and vibrations, and each functional's single points. Doses are 10 Pa of the precursor for 2 s and 100 Pa of each co-reactant for 10 s. optB88-vdW is close kin to rev-vdW-DF2, and RPBE has no dispersion, which can give a molecule a false barrier to landing. The model has only the film's own surface and buries free carbon only where a quantity says so, so it can miss the decomposition that ends a real window. It assumes that by-products never return, so that an uphill cycle can run, that a dose of Si or B limits itself, and that just one layer of a compound film can react in a cycle, and mixes freely. It also assumes that H and a co-reactant's own species don't crowd the precursor's, though in DFT's layers they do. Many windows rest on that, so a note gives rev-vdW-DF2's value with shared crowding where it differs. Each cycle has its own list of steps, whose choice can change a carbon-bearing precursor's growth hundreds of times, and decide whether there is any. A full layer can jam, since a step's products need their whole size in it, which can give a false lack of growth. Growth can be very sensitive to those sizes: making one residue 7% smaller cut one cycle's a hundredfold, and giving fragments that differ only in H their own sizes, in place of one, moved some onsets by over 200 K, in several functionals alike. Growth counts as the film's where it's near its composition, the precursor doesn't go on depositing with its residues, and no one foreign solid stays favoured, with over one atom a nm² of its foreign elements on the face, through all the doses (in unlimited growth, the precursor's) of the last cycle, or of most of the last ones where they swing. One usually is after some dose, so a real film may be impure. Growth doesn't count as self-limited where a longer dose of the precursor, or of a co-reactant with Al or Zn, was found to raise the deposit steeply, to several layers. All four functionals put every checked deposition from a halide, a carbonyl or RuO4 too far uphill, by about half of its enthalpy's mean size, so a lack of growth, or etching, may be false even where they agree. This model missed our pass mark against published processes (70% of each outcome right, and temperatures within 50 K, better than guessing their median and 75% in order). So did an earlier version, whose cases guided its changes. It ran at its own doses, on flat faces, and is fitted to no case, but wasn't built blind to any. Growth counted, self-limited or not, at any temperature that the paper tried, unless one foreign solid stayed favoured. The figures are rev-vdW-DF2's. Its new cases are too few for a pass. Of 6 processes that grew the metal, it grew it in 3, but all of those are just old cases with one more dose. In 6 that grew an oxide or a nitride, it grew no metal, but nothing else either. For 7 precursors, its temperatures of decomposition were a mean 219 K from the published ones (42% of the absolute temperature; +162 K with its sign), or 120 K (23%; +40 K) if their carbon can become graphite, against 85 K for guessing their median. Many of the published ones are only upper bounds, and one is disputed. On the old cases, which are no test of the changes, it grew the metal in 19 of the 24 that did (RPBE in 4, and rev-vdW-DF2 in 2 if every adsorbate crowds every other), and wrongly in 3 of the 11 that didn't. It was off by 78 K (16%; +58 K) in 18 lowest reported temperatures of growth, against 47 K for guessing, and by 267 K (50%; +255 K) in 8 of decomposition, or 126 K (24%; +37 K) with graphite, against 86 K. Temperatures outside 50 to 650 °C count as those ends, and without graphite 9 of the 15 precursors didn't decompose below 650 °C. Most of the processes that grew the metal burn the ligands of Ru, Rh or Ir, and none confirms the model's growth from a chloride, or of a silicide or an aluminide. The model also missed our pass mark on published processes for Co, Cu, Ni, Pt, W and four nitrides, with no silicide or aluminide among them. They were listed beforehand, but the model was then changed after runs on closely related cycles, and a few weren't calculated. In rev-vdW-DF2 it grew the metal in 13 of 15 that did (7 if every adsorbate crowds every other, and 4 in RPBE), though two of those were only a Cu precursor's own decomposition. The count stayed at 13 until more of nitrogen's steps were added, which made it 14, but that came after these results had been seen, so the gain is no test. It grew the metal in just 2 of 12 more that had been set aside as poorer tests. It grew a conducting nitride in 2 of 10 that did, and only from 450 °C. Of 28 that gave an oxide, another nitride or nothing, it wrongly grew the conductor in 11 (4 with that crowding), and nothing in 14. With O₂ or O₃ as the only co-reactant, all 12 processes of Co, Cu, Ni and W really gave oxides, but it gave the metal in 7. It was off by a mean 122 K (23% of the absolute temperature; +89 K with its sign) in 11 lowest reported temperatures of growth, most of all on the nitrides, against 79 K for guessing their median. In 11 temperatures of decomposition, many only bounds and none on Cu or Ni, it was off by 264 K (51%; +264 K), or 135 K (26%; +84 K) with graphite, against 66 K. Those figures count as 650 °C the 2 that didn't grow below that, and the 7 that didn't decompose (1 with graphite)."], "members": [{"member": "Ru(0001)", "note": "With shared crowding, 125 K. The precursor's own deposition leaves 75 K of rev-vdW-DF2's window if its carbon can also become graphite with no barrier. At 250 °C rev-vdW-DF2 favours solid C after Ru(acac)2(CO)2, by 0.87 eV an atom; and RuO2 after O3, by 0.84 eV an atom. The model keeps such atoms on top, for another dose to remove, so a real film may be less pure, or that solid. The precursor's carbon has no sink in the model's main runs, so any that stays shuts the face, and limits the growth by assumption. A lack of deposition by the precursor alone, or a window's upper end, is therefore no sign that it's stable. In the other limit, if its carbon can also become graphite with no barrier, which may be too easy, the precursor alone first goes on depositing at 175 °C in rev-vdW-DF2. Only bare C atoms and chains become graphite, so any other fragments can jam the face, and delay that by over 100 K. Up to 400 °C the film is etched as RuO4 in only some functionals (350 to 400 °C in RPBE), so that may be their error.", "rev-vdW-DF2": 325.0, "r²SCAN+rVV10": 275.0, "optB88-vdW": 275.0, "RPBE": 0.0}, {"member": "Ru(10-11)", "note": "With shared crowding, 50 K. The precursor's own deposition leaves 100 K of rev-vdW-DF2's window if its carbon can also become graphite with no barrier. At 225 °C rev-vdW-DF2 favours solid C after Ru(acac)2(CO)2, by 0.67 eV an atom; and RuO2 after O3, by 0.77 eV an atom. The model keeps such atoms on top, for another dose to remove, so a real film may be less pure, or that solid. As the precursor lands, a ligand already lets go of much of its hold on the metal, so its binding includes that, and its first barriers aren't those of the whole molecule. Whether a search finds such a form is partly chance, and can make similar precursors' binding differ by over 2 eV. The precursor's carbon has no sink in the model's main runs, so any that stays shuts the face, and limits the growth by assumption. A lack of deposition by the precursor alone, or a window's upper end, is therefore no sign that it's stable. In the other limit, if its carbon can also become graphite with no barrier, which may be too easy, the precursor alone first goes on depositing at 150 °C in rev-vdW-DF2. Only bare C atoms and chains become graphite, so any other fragments can jam the face, and delay that by over 100 K. RuO3 leaves as fast as its vapour pressure in the model allows at 650 °C in r²SCAN+rVV10. That rate is an upper bound, and the pressure can be several powers of ten off, so any etching, onset or end of growth there is unsure. Up to 400 °C the film is etched as RuO4 in only some functionals (325 to 400 °C in RPBE), so that may be their error. Near or below the simulated amounts of O*, DFT's layers rebuild the face or react, so their saturation is unsure, and a real face may go on reacting.", "rev-vdW-DF2": 375.0, "r²SCAN+rVV10": 350.0, "optB88-vdW": 375.0, "RPBE": 0.0}, {"member": "Ru(10-15)", "note": "With shared crowding, 175 K. The precursor's own deposition leaves 75 K of rev-vdW-DF2's window if its carbon can also become graphite with no barrier. At 300 °C rev-vdW-DF2 favours solid C after Ru(acac)2(CO)2, by 0.53 eV an atom; and RuO2 after O3, by 0.68 eV an atom. The model keeps such atoms on top, for another dose to remove, so a real film may be less pure, or that solid. In the model all sites are alike, and each fragment and top has the best place that was found, so on this face every site can act as the step's edge, and the terraces have no paths of their own. The precursor's carbon has no sink in the model's main runs, so any that stays shuts the face, and limits the growth by assumption. A lack of deposition by the precursor alone, or a window's upper end, is therefore no sign that it's stable. In the other limit, if its carbon can also become graphite with no barrier, which may be too easy, the precursor alone first goes on depositing at 250 °C in rev-vdW-DF2. Only bare C atoms and chains become graphite, so any other fragments can jam the face, and delay that by over 100 K. RuO2 or RuO3 leaves as fast as its vapour pressure in the model allows at 550 to 650 °C in rev-vdW-DF2; 600 to 650 °C in r²SCAN+rVV10; 525 to 650 °C in optB88-vdW; 400 to 600 °C in RPBE. That rate is an upper bound, and the pressure can be several powers of ten off, so any etching, onset or end of growth there is unsure. Up to 400 °C the film is etched as RuO4 in only some functionals (225 to 400 °C in RPBE), so that may be their error.", "rev-vdW-DF2": 250.0, "r²SCAN+rVV10": 250.0, "optB88-vdW": 250.0, "RPBE": 25.0}], "agreement": {"margin": 25.0, "all methods but RPBE": {"on_each_member's_sign": {"agree": 3, "disagree": 0}, "on_each_pair's_order": {"agree": 2, "disagree": 0, "too_close_to_tell": 1}}, "all methods": {"on_each_member's_sign": {"agree": 0, "disagree": 0, "too_close_to_tell": 3}, "on_each_pair's_order": {"agree": 0, "disagree": 0, "too_close_to_tell": 3}}, "r²SCAN+rVV10 against rev-vdW-DF2": {"on_each_member's_sign": {"agree": 3, "disagree": 0}, "on_each_pair's_order": {"agree": 2, "disagree": 0, "too_close_to_tell": 1}, "mean_difference": -25.0, "mean_absolute_difference_as_percent_of_the_mean_size": 7.9, "mean_absolute_difference_in_changes_between_members_as_percent_of_their_mean_size": 40.0}, "optB88-vdW against rev-vdW-DF2": {"on_each_member's_sign": {"agree": 3, "disagree": 0}, "on_each_pair's_order": {"agree": 2, "disagree": 0, "too_close_to_tell": 1}, "mean_difference": -16.7, "mean_absolute_difference_as_percent_of_the_mean_size": 5.3, "mean_absolute_difference_in_changes_between_members_as_percent_of_their_mean_size": 40.0}, "RPBE against rev-vdW-DF2": {"on_each_member's_sign": {"agree": 0, "disagree": 0, "too_close_to_tell": 3}, "on_each_pair's_order": {"agree": 0, "disagree": 0, "too_close_to_tell": 3}, "mean_difference": -308.0, "mean_absolute_difference_as_percent_of_the_mean_size": 97.4, "mean_absolute_difference_in_changes_between_members_as_percent_of_their_mean_size": 120.0}}}]}